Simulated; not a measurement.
{"series": "Wet etching by HF with H₃O⁺, with 3 further water molecules: MH₂ with two M′H₃ groups, one of which leaves", "what_changes": "the elements M and M′", "about": "These values are gathered from the members' own records, and the series may have further members that aren't given here. A pair of members is compared in the methods that have both. The methods disagree on it if two put it in opposite orders, each by more than any stated margin, and it's otherwise too close to tell if one is within that margin. Signs are counted likewise. A percentage is null where the mean size is within the margin. Agreement between methods doesn't show that they're right.", "quantities": [{"quantity": "the free-energy barrier at 25 °C, in kJ/mol, as the largest rise from the separate reactants, their complex or an intermediate", "methods_and_checks": ["Each cluster is a free molecule, whose name gives the bond that breaks after a dash, or as atoms 1 and 2 of its SMILES, and one step's rate isn't a film's etch rate. The functionals' values are def2-TZVPD single points by PySCF 2.15.1, in SMD water unless another continuum is named, on B3LYP-D4's structures, which a learned potential proposed, and with B3LYP-D4's vibrations. Any CCSD(T) is Psi4 1.11's DLPNO, with MP2's correction to the basis limit and ωB97M-V's solvation. The separate reactants are the cluster alone, and the etchant with its waters, each at 1 mol/L but for water, which is pure. Every method's barrier is along the path whose top is the lowest found by ωB97M-V, though it may start from a minimum beside that path, and every method's highest free energy is on that same path, which needn't be the lowest by the other methods. These calculations missed their check against measurements. ωB97M-V's barriers are 13 kJ/mol (17%) off on average for molecules in water, and order 49 of 53 clearly different pairs rightly, but its differences are about as far off as the measured ones are large. Against films' etch rates it's 27 kJ/mol (30%) off for Si, Ge and their compounds, and 44 (54%) too low for metals' oxides. It orders only 24 of 35 clear pairs of films rightly, and wrongly makes nitride faster than silica in dilute HF, and Ge slower than Si in H₂O₂.", "The etchant's parts start together, and the cost of bringing them together from a dilute bath is left out."], "members": [{"member": "SiH₂(SiH₃)–SiH₃", "note": "Direct. Its zero leaves out the coming together of HF and H₃O⁺ from a dilute bath, whose free energy is +21 kJ/mol by ωB97M-V at 1 mol/L, from three waters round each.", "ωB97M-V": 137.2, "PBE0-D3(BJ)": 140.4, "r²SCAN-D4": 138.8, "LC-ωPBE-D3(BJ)": 150.4, "CCSD(T)": 150.9, "ωB97M-V in C-PCM": 159.1}, {"member": "SiH₂(GeH₃)–GeH₃", "note": "Associative. Its zero leaves out the coming together of HF and H₃O⁺ from a dilute bath, whose free energy is +21 kJ/mol by ωB97M-V at 1 mol/L, from three waters round each.", "ωB97M-V": 128.7, "PBE0-D3(BJ)": 140.5, "r²SCAN-D4": 134.5, "LC-ωPBE-D3(BJ)": 153.3, "ωB97M-V in C-PCM": 161.9}, {"member": "GeH₂(SiH₃)–SiH₃", "note": "Dissociative. Its zero leaves out the coming together of HF and H₃O⁺ from a dilute bath, whose free energy is +21 kJ/mol by ωB97M-V at 1 mol/L, from three waters round each.", "ωB97M-V": 187.1, "PBE0-D3(BJ)": 186.0, "r²SCAN-D4": 178.3, "LC-ωPBE-D3(BJ)": 190.8, "ωB97M-V in C-PCM": 190.4}, {"member": "GeH₂(GeH₃)–GeH₃", "note": "Direct. Its zero leaves out the coming together of HF and H₃O⁺ from a dilute bath, whose free energy is +21 kJ/mol by ωB97M-V at 1 mol/L, from three waters round each.", "ωB97M-V": 175.6, "PBE0-D3(BJ)": 178.5, "r²SCAN-D4": 173.5, "LC-ωPBE-D3(BJ)": 188.0, "ωB97M-V in C-PCM": 205.2}], "agreement": {"margin": 4.0, "all methods": {"on_each_member's_sign": {"agree": 4, "disagree": 0}, "on_each_pair's_order": {"agree": 4, "disagree": 1, "too_close_to_tell": 1}}, "PBE0-D3(BJ) against ωB97M-V": {"on_each_member's_sign": {"agree": 4, "disagree": 0}, "on_each_pair's_order": {"agree": 5, "disagree": 0, "too_close_to_tell": 1}, "mean_difference": 4.2, "mean_absolute_difference_as_percent_of_the_mean_size": 3.0, "mean_absolute_difference_in_changes_between_members_as_percent_of_their_mean_size": 18.3}, "r²SCAN-D4 against ωB97M-V": {"on_each_member's_sign": {"agree": 4, "disagree": 0}, "on_each_pair's_order": {"agree": 6, "disagree": 0}, "mean_difference": -0.875, "mean_absolute_difference_as_percent_of_the_mean_size": 2.9, "mean_absolute_difference_in_changes_between_members_as_percent_of_their_mean_size": 22.2}, "LC-ωPBE-D3(BJ) against ωB97M-V": {"on_each_member's_sign": {"agree": 4, "disagree": 0}, "on_each_pair's_order": {"agree": 4, "disagree": 0, "too_close_to_tell": 2}, "mean_difference": 13.5, "mean_absolute_difference_as_percent_of_the_mean_size": 8.6, "mean_absolute_difference_in_changes_between_members_as_percent_of_their_mean_size": 29.7}, "ωB97M-V in C-PCM against ωB97M-V": {"on_each_member's_sign": {"agree": 4, "disagree": 0}, "on_each_pair's_order": {"agree": 4, "disagree": 1, "too_close_to_tell": 1}, "mean_difference": 22.0, "mean_absolute_difference_as_percent_of_the_mean_size": 14.0, "mean_absolute_difference_in_changes_between_members_as_percent_of_their_mean_size": 45.6}}}, {"quantity": "the path's highest free energy above the separate reactants at 25 °C, in kJ/mol", "methods_and_checks": ["Each cluster is a free molecule, whose name gives the bond that breaks after a dash, or as atoms 1 and 2 of its SMILES, and one step's rate isn't a film's etch rate. The functionals' values are def2-TZVPD single points by PySCF 2.15.1, in SMD water unless another continuum is named, on B3LYP-D4's structures, which a learned potential proposed, and with B3LYP-D4's vibrations. Any CCSD(T) is Psi4 1.11's DLPNO, with MP2's correction to the basis limit and ωB97M-V's solvation. The separate reactants are the cluster alone, and the etchant with its waters, each at 1 mol/L but for water, which is pure. Every method's barrier is along the path whose top is the lowest found by ωB97M-V, though it may start from a minimum beside that path, and every method's highest free energy is on that same path, which needn't be the lowest by the other methods. These calculations missed their check against measurements. ωB97M-V's barriers are 13 kJ/mol (17%) off on average for molecules in water, and order 49 of 53 clearly different pairs rightly, but its differences are about as far off as the measured ones are large. Against films' etch rates it's 27 kJ/mol (30%) off for Si, Ge and their compounds, and 44 (54%) too low for metals' oxides. It orders only 24 of 35 clear pairs of films rightly, and wrongly makes nitride faster than silica in dilute HF, and Ge slower than Si in H₂O₂.", "The etchant's parts start together, and the cost of bringing them together from a dilute bath is left out."], "members": [{"member": "SiH₂(SiH₃)–SiH₃", "ωB97M-V": 137.2, "PBE0-D3(BJ)": 140.4, "r²SCAN-D4": 138.8, "LC-ωPBE-D3(BJ)": 150.4, "CCSD(T)": 150.9, "ωB97M-V in C-PCM": 159.1}, {"member": "SiH₂(GeH₃)–GeH₃", "ωB97M-V": 128.7, "PBE0-D3(BJ)": 140.5, "r²SCAN-D4": 134.5, "LC-ωPBE-D3(BJ)": 153.3, "ωB97M-V in C-PCM": 161.9}, {"member": "GeH₂(SiH₃)–SiH₃", "ωB97M-V": 187.1, "PBE0-D3(BJ)": 186.0, "r²SCAN-D4": 178.3, "LC-ωPBE-D3(BJ)": 190.8, "ωB97M-V in C-PCM": 190.4}, {"member": "GeH₂(GeH₃)–GeH₃", "ωB97M-V": 175.6, "PBE0-D3(BJ)": 178.5, "r²SCAN-D4": 173.5, "LC-ωPBE-D3(BJ)": 188.0, "ωB97M-V in C-PCM": 205.2}], "agreement": {"margin": 4.0, "all methods": {"on_each_member's_sign": {"agree": 4, "disagree": 0}, "on_each_pair's_order": {"agree": 4, "disagree": 1, "too_close_to_tell": 1}}, "PBE0-D3(BJ) against ωB97M-V": {"on_each_member's_sign": {"agree": 4, "disagree": 0}, "on_each_pair's_order": {"agree": 5, "disagree": 0, "too_close_to_tell": 1}, "mean_difference": 4.2, "mean_absolute_difference_as_percent_of_the_mean_size": 3.0, "mean_absolute_difference_in_changes_between_members_as_percent_of_their_mean_size": 18.3}, "r²SCAN-D4 against ωB97M-V": {"on_each_member's_sign": {"agree": 4, "disagree": 0}, "on_each_pair's_order": {"agree": 6, "disagree": 0}, "mean_difference": -0.875, "mean_absolute_difference_as_percent_of_the_mean_size": 2.9, "mean_absolute_difference_in_changes_between_members_as_percent_of_their_mean_size": 22.2}, "LC-ωPBE-D3(BJ) against ωB97M-V": {"on_each_member's_sign": {"agree": 4, "disagree": 0}, "on_each_pair's_order": {"agree": 4, "disagree": 0, "too_close_to_tell": 2}, "mean_difference": 13.5, "mean_absolute_difference_as_percent_of_the_mean_size": 8.6, "mean_absolute_difference_in_changes_between_members_as_percent_of_their_mean_size": 29.7}, "ωB97M-V in C-PCM against ωB97M-V": {"on_each_member's_sign": {"agree": 4, "disagree": 0}, "on_each_pair's_order": {"agree": 4, "disagree": 1, "too_close_to_tell": 1}, "mean_difference": 22.0, "mean_absolute_difference_as_percent_of_the_mean_size": 14.0, "mean_absolute_difference_in_changes_between_members_as_percent_of_their_mean_size": 45.6}}}]}